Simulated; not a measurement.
{"property": "ideal tensile strength", "host": "TiN", "host_structure": "rock-salt", "load": "tension along [1 0 0]", "guest": "B on 1 of 8 N sites", "cell": "Ti8N7B", "series": ["The ideal strength of rock-salt TiN in tension along [1 0 0], with a guest on 1 of 8 N sites", "The ideal strength of rock-salt TiN in tension along [1 0 0], by its share of B on N sites"], "definition": "The crystal is stretched along [1 0 0], which is z, with its atoms and the other five stresses relaxed. The x axis is along [0 1 0]. The guests form an ordered, neutral superlattice, whether or not so much would dissolve. Its planes of guests can set the peak, so a random solution's strength may be quite different. The ideal strength is the first peak of the true stress against the engineering strain, along a path that keeps the cell's periodicity and the symmetry that the load leaves. It is an upper bound for a crystal with no defects, and real ones usually fail far below it.", "method": "r²SCAN, PBEsol and RPBE each relaxed the crystal and followed its own path, in VASP 6.6.1 (a patched build), in a cell of 16 atoms with 729 k-points and Methfessel–Paxton smearing of 0.2 eV. All values are from plane waves to 600 eV and the PAW datasets Ti_sv_GW, N_GW_new and B_GW. Stresses were corrected for the basis's Pulay stress. An optimiser of ours relaxed whatever the load's symmetry leaves free, until what was left should change the stress by about 1% or 0.02 GPa, though a point, even the peak, can be some 6% high where the crystal is about to give way. The highest point was then nudged, within that symmetry, and relaxed again more tightly. A fall of under 2% or 0.12 GPa isn't counted as a peak. The peak is the highest calculated point, so its strain can be off by half a step, and its stress can be about 2% low. The runs had no spin, and at the highest stress a start from parallel moments found no lower state. With no load, the cell was also relaxed from a shake, which found nothing over 0.015 eV lower. The pure host that it's compared with was followed in the same supercell, with only the symmetry of the guest's site, so that it too can give way by a soft phonon that those allow. The pure host's path, on its own usual k-mesh, was tested near its highest stress, and further back if it was unstable there. The test took the phonons by finite displacements (Phonopy), at the 16 wavevectors of a supercell of 32 atoms with 216 k-points, and long waves in every direction from the elastic constants under that stress. It misses instabilities at other wavevectors, and any that has healed by that strain. Wavevectors are in the conventional cell's reciprocal vectors. There is no spin–orbit coupling, zero-point motion or temperature.", "known_errors": "Values of this sort haven't been checked against measurements. In a sample of cases, a finer k-mesh with less smearing moved most peaks by under 1%, but several metals' by up to 7%. Where a curve pauses, the mesh can also decide whether that pause counts as the first peak, and so change the value severalfold. Single points in a second code, our DFT code, on the same structures gave most peak stresses within 2%, and all over 1 GPa within 6%. A metal's first slope is less certain than its peak. In tests of a metal with a guest, the finer mesh moved changes from the pure host of under 20% by up to 2 percentage points, so a smaller change means little.", "peak_stress_GPa": {"r2SCAN": 30.9, "PBEsol": 32.8, "RPBE": 25.8}, "strain_at_the_peak_percent": {"r2SCAN": 15.0, "PBEsol": 15.0, "RPBE": 15.0}, "how_the_path_ends": {"r2SCAN, PBEsol and RPBE": "The stress passes through a smooth peak."}, "earlier_instability": "Whether a distortion that the path forbids sets in earlier wasn't tested. In r²SCAN, in the pure host, the path becomes unstable at about 7.6% strain and 28.1 GPa, which is 83% of its highest stress of 34.1 in its own cell, by a soft phonon at q = (0.5, 0, -0.5). So the guest's cell may not reach its peak either.", "pure_host_peak_stress_on_the_same_k_points_GPa": {"r2SCAN": 31.8, "PBEsol": 33.2, "RPBE": 26.4}, "agreement_on_the_change": "A method is within 2 percentage points of zero, so the sign is unsure. The methods span 1.7 percentage points, or 77% of their mean size.", "unstrained_crystal": {"space_group": "Fm-3m (225)", "conventional_cell_to_which_the_indices_refer_as_a_mean_over_the_supercell": {"r2SCAN": {"a_ang": 4.261}, "PBEsol": {"a_ang": 4.233}, "RPBE": {"a_ang": 4.302}}, "volume_that_the_guest_adds_good_to_about_1_r2SCAN_ang3": 3.2, "structure_r2SCAN": {"cell_ang": [[4.261, 4.261, 0.0], [-4.261, 0.0, 4.261], [0.0, -4.261, 4.261]], "atoms_ang": ["Ti 0.000 0.000 0.000", "Ti 2.131 -0.003 2.131", "N 0.000 -2.131 4.261", "Ti -0.003 2.131 2.131", "N -2.131 0.000 4.261", "Ti -2.131 -2.131 4.265", "N 0.000 0.000 6.392", "Ti 2.131 2.131 -0.003", "N 0.000 0.000 2.131", "Ti 0.003 -2.131 2.131", "N 2.131 0.000 4.261", "Ti -2.131 0.003 2.131", "N 0.000 2.131 4.261", "Ti 0.000 0.000 4.261", "N -2.131 -2.131 6.392", "B 2.131 2.131 2.131"]}}, "path_r2SCAN": {"columns": ["strain_percent", "stress_GPa", "energy_meV_per_atom", "volume_change_percent", "strain_along_x_percent", "strain_along_y_percent", "the_Ti–N_bond_that_stretches_most_ang"], "rows": ["0.0 | 0.0 | 0.0 | 0.0 | 0.0 | 0.0 | 2.127", "1.0 | 4.92 | 1.6 | 0.6 | -0.2 | -0.2 | 2.155", "2.5 | 11.3 | 9.0 | 1.6 | -0.4 | -0.4 | 2.199", "5.0 | 19.7 | 32.6 | 3.3 | -0.8 | -0.8 | 2.278", "7.5 | 25.5 | 66.4 | 5.0 | -1.2 | -1.2 | 2.36", "10.0 | 29.0 | 106.7 | 6.7 | -1.5 | -1.5 | 2.457", "12.5 | 30.5 | 150.4 | 8.4 | -1.8 | -1.8 | 2.562", "15.0 | 30.9 | 195.1 | 10.0 | -2.2 | -2.2 | 2.659", "17.5 | 30.5 | 239.5 | 11.7 | -2.5 | -2.5 | 2.756", "20.0 | 29.6 | 282.7 | 13.4 | -2.8 | -2.8 | 2.846"]}, "path_PBEsol_strain_percent_and_stress_GPa": "0.0 -0.01; 1.0 5.26; 2.5 12.1; 5.0 21.1; 7.5 27.3; 10.0 31.1; 12.5 32.7; 15.0 32.8; 17.5 32.0", "path_RPBE_strain_percent_and_stress_GPa": "0.0 -0.01; 1.0 4.29; 2.5 9.84; 5.0 17.0; 7.5 21.9; 10.0 24.7; 12.5 25.8; 15.0 25.8; 17.5 25.2", "at_the_highest_stress_r2SCAN": {"space_group": "I4/mmm (139)", "stresses_xx_yy_zz_yz_xz_xy_GPa_tension_positive": [0.01, 0.01, 30.9, 0.0, 0.0, 0.0], "bonds_in_the_cell_with_their_lengths_unstrained_and_here_ang": ["2 Ti–N: 2.13 to 2.66", "12 Ti–N: 2.13 to 2.45", "2 Ti–B: 2.13 to 2.24", "4 Ti–B: 2.13 to 2.12", "8 Ti–N: 2.13 to 2.09", "16 Ti–N: 2.13 to 2.08", "4 Ti–N: 2.13 to 2.05"], "structure": {"cell_ang": [[4.168, 4.168, 0.0], [-4.168, 0.0, 4.9], [0.0, -4.168, 4.9]], "atoms_ang": ["Ti 0.000 0.000 0.000", "Ti 2.084 -0.035 2.450", "N 0.000 -2.084 4.900", "Ti -0.035 2.084 2.450", "N -2.084 0.000 4.900", "Ti -2.084 -2.084 4.691", "N 0.000 0.000 7.351", "Ti 2.084 2.084 0.209", "N 0.000 0.000 2.450", "Ti 0.035 -2.084 2.450", "N 2.084 0.000 4.900", "Ti -2.084 0.035 2.450", "N 0.000 2.084 4.900", "Ti 0.000 0.000 4.900", "N -2.084 -2.084 7.351", "B 2.084 2.084 2.450"]}}, "run_times": ["r²SCAN relaxation of the crystal, in VASP, 2 runs (2 atoms): 29 to 165 s each on 16 vCPUs (AMD EPYC).", "r²SCAN relaxations of the crystal with its guest, in VASP (16 atoms): 1,651 s on 32 vCPUs (AMD EPYC).", "r²SCAN relaxations along the path, in VASP, 7 runs (16 atoms): 880 to 1,695 s each on 32 vCPUs (AMD EPYC, Intel Xeon).", "r²SCAN relaxations along the path, in VASP (2 atoms): 440 s on 16 vCPUs (AMD EPYC).", "r²SCAN phonons and stiffness of the unstrained crystal, in VASP (32 atoms): 1,745 s on 32 vCPUs (AMD EPYC).", "r²SCAN phonons and stiffness of the strained crystal, in VASP, 3 runs (32 atoms): 2,077 to 3,383 s each on 32 vCPUs (AMD EPYC, Intel Xeon).", "r²SCAN relaxation of the crystal, in VASP (16 atoms): 159 s on 32 vCPUs (AMD EPYC).", "r²SCAN single point at the peak, and a trial of moments, in VASP (16 atoms): 761 s on 32 vCPUs (Intel Xeon).", "PBEsol relaxation of the crystal, in VASP, 2 runs (16 atoms): 227 to 317 s each on 32 vCPUs (AMD EPYC, Intel Xeon).", "PBEsol relaxations along the path, in VASP, 5 runs (16 atoms): 452 to 1,485 s each on 32 vCPUs (AMD EPYC, Intel Xeon).", "RPBE relaxation of the crystal, in VASP, 2 runs (16 atoms): 172 to 219 s each on 32 vCPUs (AMD EPYC).", "RPBE relaxations along the path, in VASP, 6 runs (16 atoms): 723 to 1,350 s each on 32 vCPUs (AMD EPYC)."]}